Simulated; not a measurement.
{"series": "Si at the Σ5 (210)[001] symmetric tilt boundary of fcc metals", "what_changes": "the host", "about": "These values are gathered from the members' own records, and the series may have further members that aren't given here. A pair of members is compared in the methods that have both. The methods disagree on it if two put it in opposite orders, each by more than any stated margin, and it's otherwise too close to tell if one is within that margin. Signs are counted likewise. A percentage is null where the mean size is within the margin. Agreement between methods doesn't show that they're right.", "quantities": [{"quantity": "segregation energy, in eV: the guest's lowest form at the boundary less its lowest in the bulk, so negative where it's bound", "methods_and_checks": ["r²SCAN relaxations, from a learned potential's search, with the other methods as single points on those structures, scaled to their own lattices. They're at 0 K, with one guest in a small periodic cell. In our tests on 14 cases in metals, twice the area moved the lowest segregation energy by 0.04 eV on average (6% of the mean size, and at most 0.20 eV), and the change in the work of separation by 0.05 eV on average (5% of the mean size, and at most 0.39 eV). Harder searches on other potentials found a form over 0.05 eV lower, in the bulk or at the boundary, in none of 40 random cases, and on the faces in 1 of 40. This sort missed its lab check, of segregation energies in metals. Differences between guests' enthalpies in one metal were off by 0.43 eV, or 139% of their measured size. The median of three of our higher-energy boundaries stood for a polycrystal. Ours is the lowest site's energy at 0 K, while a measurement is made hot, and averages over many sites."], "members": [{"member": "Al", "r²SCAN": -0.34, "PBEsol": -0.26, "RPBE": -0.26}, {"member": "Cu", "r²SCAN": -0.38, "PBEsol": -0.38, "RPBE": -0.35}, {"member": "Rh", "r²SCAN": -0.92, "PBEsol": -0.95, "RPBE": -0.88}, {"member": "Ir", "r²SCAN": -1.28, "PBEsol": -1.28, "RPBE": -1.21}], "agreement": {"margin": 0.05, "all methods": {"on_each_member's_sign": {"agree": 4, "disagree": 0}, "on_each_pair's_order": {"agree": 5, "disagree": 0, "too_close_to_tell": 1}}, "PBEsol against r²SCAN": {"on_each_member's_sign": {"agree": 4, "disagree": 0}, "on_each_pair's_order": {"agree": 5, "disagree": 0, "too_close_to_tell": 1}, "mean_difference": 0.0125, "mean_absolute_difference_as_percent_of_the_mean_size": 3.8, "mean_absolute_difference_in_changes_between_members_as_percent_of_their_mean_size": 9.8}, "RPBE against r²SCAN": {"on_each_member's_sign": {"agree": 4, "disagree": 0}, "on_each_pair's_order": {"agree": 5, "disagree": 0, "too_close_to_tell": 1}, "mean_difference": 0.055, "mean_absolute_difference_as_percent_of_the_mean_size": 7.5, "mean_absolute_difference_in_changes_between_members_as_percent_of_their_mean_size": 5.4}}}, {"quantity": "change in the ideal work of separation, in eV for each guest, when the boundary is parted into two free faces, with the guest in its lowest form on or just under either face", "methods_and_checks": ["r²SCAN relaxations, from a learned potential's search, with the other methods as single points on those structures, scaled to their own lattices. They're at 0 K, with one guest in a small periodic cell. In our tests on 14 cases in metals, twice the area moved the lowest segregation energy by 0.04 eV on average (6% of the mean size, and at most 0.20 eV), and the change in the work of separation by 0.05 eV on average (5% of the mean size, and at most 0.39 eV). Harder searches on other potentials found a form over 0.05 eV lower, in the bulk or at the boundary, in none of 40 random cases, and on the faces in 1 of 40. This sort passed its lab check, of the sign of a guest's effect on cohesion in metals. Most of those measurements are loose, and the size of the change is unchecked."], "members": [{"member": "Al", "r²SCAN": -0.24, "PBEsol": -0.13, "RPBE": -0.2}, {"member": "Cu", "r²SCAN": -0.1, "PBEsol": -0.02, "RPBE": 0.05}, {"member": "Rh", "note": "In r²SCAN, on the faces, the cell without the guest is magnetic, which may be an artefact.", "r²SCAN": -0.23, "PBEsol": -0.25, "RPBE": -0.14}, {"member": "Ir", "note": "Relaxed again without the guest, the host of the lowest form on the faces ends in another form, 0.36 eV below the clean parted cell in r²SCAN. The guest's energies there count from that host. If it takes that form only once the guest has gone, they're too high by as much. So its faces are metastable, and the value of a guest that disturbs them is unsure by up to about 0.5 eV.", "r²SCAN": -0.69, "PBEsol": -0.72, "RPBE": -0.56}], "agreement": {"margin": 0.05, "all methods": {"on_each_member's_sign": {"agree": 3, "disagree": 0, "too_close_to_tell": 1}, "on_each_pair's_order": {"agree": 5, "disagree": 1}}, "PBEsol against r²SCAN": {"on_each_member's_sign": {"agree": 3, "disagree": 0, "too_close_to_tell": 1}, "on_each_pair's_order": {"agree": 5, "disagree": 0, "too_close_to_tell": 1}, "mean_difference": 0.035, "mean_absolute_difference_as_percent_of_the_mean_size": 19.0, "mean_absolute_difference_in_changes_between_members_as_percent_of_their_mean_size": 29.2}, "RPBE against r²SCAN": {"on_each_member's_sign": {"agree": 3, "disagree": 0, "too_close_to_tell": 1}, "on_each_pair's_order": {"agree": 5, "disagree": 0, "too_close_to_tell": 1}, "mean_difference": 0.102, "mean_absolute_difference_as_percent_of_the_mean_size": 32.5, "mean_absolute_difference_in_changes_between_members_as_percent_of_their_mean_size": 20.8}}}]}